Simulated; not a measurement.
{"material": "P2₁/m PbTi₃O₇(101) on Pnma YCuS₂(001)", "family": "junctions of semiconductors and insulators", "design": {"substrate": "YCuS2", "film": "PbTi3O7", "fit": 1}, "method": "One abrupt interface between two stoichiometric slabs in vacuum, at 0 K, with the film strained to the substrate. Indices are on the axes of each space group's standard setting. Each crystal was relaxed beforehand in r²SCAN+rVV10 in VASP. The learned potential PET-MAD ranked its faces and endings, and with D3 chose the arrangement, and but for magnetic metals and some other magnets set the film's thinning and inner displacements and each slab's far face, which DFT holds as they are. r²SCAN+rVV10 in our DFT code (PAW, 480 eV, dipole correction) relaxed up to 6 Å on each side of the interface, and the same atoms of each slab alone, for up to three pairs of endings. The values are those of the pair with the highest work of separation less the cost of its two cuts, which is the potential's less what the bare slabs gain in DFT. Band edges are those of the unstrained bulk crystals in HSE06, plus any spin–orbit shift from r²SCAN in VASP, lined up by the atoms' potentials in each slab's middle, and followed to the interface along any field there.", "check_against_measurements": {"summary": "The valence offsets were compared with published measurements on 103 pairs, whatever face was measured, and the conduction offsets on 40, many of them derived from measured gaps. They were 0.91 and 0.93 eV off (root mean square). Half of the valence offsets were within 0.38 eV, but 19 missed by over 1 eV, and the worst by 3.9 eV. Sorted afterwards, those with a face that is said to be made neutral by a partly filled plane, or with a warning of a field, did no better than predicting no change, and those with a gap of over 6 eV were about 1.2 eV off. The work and the dipole are unchecked. About a fifth of the library was added after this comparison: most of its magnets, ordered alloys and semimetals, every crystal of over 24 atoms, and those with Pr, Nd or a noble gas.", "properties": {"valence offset": {"bar": "missed, with a mean error in a change of 0.92 eV, against a bar of 0.35 and 1.76 for predicting no change", "least_change_taken_as_resolved": "0.95 eV"}, "conduction offset": {"bar": "missed, with a mean error in a change of 0.70 eV, against a bar of 0.35 and 1.42 for predicting no change", "least_change_taken_as_resolved": "0.95 eV"}}}, "warnings": ["Nothing tests how far the two crystals would react in time, or whether this interface could be grown. Other faces, endings or oxygen contents can give very different values."], "caution": "Some of these results are doubtful; see the notes after them.", "substrate": {"formula": "YCuS2", "space_group": "Pnma", "lattice_lengths_A": [13.398, 3.93, 6.229], "face": "(001)", "cells_in_the_ending": 1, "outer_planes_before_relaxing": "Cu, S₂ at 0.8 Å, Y₂ at 2.3 Å (the cut goes through a plane of S₄, and leaves it partly filled, with S₂)", "on_the_relaxed_bare_face": "each element's outermost atom lies at a depth of 0.0 Å for Cu, 0.3 Å for S and 1.8 Å for Y", "hse06_gap_eV": 2.65, "r2scan_rvv10_gap_without_spin_orbit_coupling_eV": 1.89, "spin_orbit_coupling_included": true, "bare_ionisation_energy_eV": 6.17, "bare_electron_affinity_eV": 3.52}, "film": {"formula": "PbTi3O7", "space_group": "P2_1/m", "lattice_lengths_A": [6.585, 3.808, 10.722], "face": "(101)", "cells_in_the_ending": 1, "outer_planes_before_relaxing": "O, TiO at 1.0 Å, PbO at 1.2 Å, TiO at 1.6 Å (the cut goes through a plane of TiO₂, and leaves it partly filled, with O)", "on_the_relaxed_bare_face": "each element's outermost atom lies at a depth of 0.0 Å for O, 1.2 Å for Pb and 1.2 Å for Ti", "note": "The lattice lengths are the unstrained crystal's, and the bare levels the strained film's.", "hse06_gap_eV": 3.29, "r2scan_rvv10_gap_without_spin_orbit_coupling_eV": 2.32, "spin_orbit_coupling_included": true, "bare_ionisation_energy_eV": 7.08, "bare_electron_affinity_eV": 3.79}, "fit": "1 cell of PbTi₃O₇(101) on 1 of YCuS₂(001), with [010] along [010], in 52.7 Å² and 136 atoms; the film is strained by +3.2% and +0.3% in the plane and −1.0% along its normal", "values": {"valence_offset_eV": -1.99, "conduction_offset_eV": -1.35, "work_of_separation_J_per_m2": 0.8, "shortest_distance_across_A": 2.05, "interface_dipole_eV": -1.08, "alignment": "staggered (type II), with the lower conduction edge in PbTi₃O₇ and the higher valence edge in YCuS₂"}, "standard_errors": {}, "definitions": {"valence_offset_eV": "The film's valence edge less the substrate's.", "conduction_offset_eV": "The film's conduction edge less the substrate's.", "work_of_separation_J_per_m2": "The energy to part the interface into two relaxed slabs, with the film still strained.", "shortest_distance_across_A": "The shortest distance between an atom of the substrate and one of the film.", "interface_dipole_eV": "How far joining raises the film's levels against the substrate's, from where a common vacuum level puts them."}, "search": ["the learned potential PET-MAD, with D3's dispersion, relaxed 32 placings, and has a work of separation of 0.92 J/m² for this one", "YCuS₂ ends, before relaxing and in one cell of its face, in Cu, S₂ at 0.8 Å, Y₂ at 2.3 Å (the cut goes through a plane of S₄, and leaves it partly filled, with S₂)", "PbTi₃O₇ ends, before relaxing and in one cell of its face, in O, TiO at 1.0 Å, PbO at 1.2 Å, TiO at 1.6 Å (the cut goes through a plane of TiO₂, and leaves it partly filled, with O)"], "other_endings": [], "bonding": "shortest distance across 2.05 Å (O–Cu, the film's atom first); contacts within 1.17 times their covalent radii and 0.7 Å of both atoms' shortest: O–Cu 1.9 per nm² at 2.05 Å, O–Y 1.9 per nm² at 2.23 Å, Pb–S 1.9 per nm² at 2.67 Å", "structure": {"cell_A": [[3.93, 0.0, 0.0], [0.0, 13.398, 0.0], [0.0, 0.0, 56.0]], "symbols": "Cu S S Y Y Cu S S S S Cu Y Y Cu S S S S Cu Y Y Cu S S S S Cu Y Y Cu S S S S Cu Y Y Cu S S S S Cu Y Y S S Cu O Ti O Pb O O Ti O O Ti O O Ti O O Ti O O Pb O Ti O O Ti O Pb O O Ti O O Ti O O Ti O O Ti O O Pb O Ti O O Ti O Pb O O Ti O O Ti O O Ti O O Ti O O Pb O Ti O O Ti O Pb O O Ti O O Ti O O Ti O O Ti O O Pb O Ti O", "substrate_atoms": 48, "positions_from_the_learned_potential_A": [[2.94, 6.17, 7.28], [0.98, 7.31, 7.67], [2.94, 3.99, 7.58], [2.94, 8.26, 9.36], [0.98, 4.75, 9.1], [0.98, 0.52, 10.42], [0.98, 9.41, 10.72], [2.94, 6.09, 10.81], [2.95, 12.85, 10.8], [0.98, 2.71, 10.87], [0.98, 7.27, 11.61], [0.98, 11.58, 12.34], [2.95, 1.8, 12.43], [2.95, 6.09, 13.15], [2.95, 10.66, 13.87], [0.98, 0.51, 13.93], [0.98, 7.21, 13.95], [2.95, 3.96, 14.01], [2.95, 12.78, 14.73], [2.95, 8.49, 15.47], [0.98, 4.91, 15.53], [0.98, 0.62, 16.26], [0.98, 9.43, 16.99], [2.95, 6.18, 17.04], [2.95, 12.88, 17.07], [0.98, 2.73, 17.12], [0.98, 7.32, 17.85], [0.98, 11.6, 18.58], [2.95, 1.79, 18.64], [2.95, 6.08, 19.38], [2.95, 10.66, 20.1], [0.98, 0.51, 20.16], [0.98, 7.21, 20.18], [2.95, 3.96, 20.23], [2.95, 12.77, 21.03], [2.95, 8.49, 21.66], [0.98, 4.87, 21.79], [0.98, 0.57, 22.55], [0.98, 9.38, 23.19], [2.95, 6.15, 23.32], [2.95, 12.92, 23.35], [0.98, 2.73, 23.36], [0.98, 7.21, 23.7], [0.98, 11.46, 24.88], [2.94, 1.96, 24.99], [2.94, 10.55, 26.36], [0.98, 0.47, 26.27], [2.93, 12.67, 26.91], [1.03, 7.66, 48.72], [0.91, 6.39, 47.54], [2.94, 5.98, 47.58], [2.45, 9.17, 47.55], [0.97, 4.37, 47.24], [0.9, 10.7, 47.0], [2.9, 4.14, 46.81], [2.91, 2.26, 46.71], [1.05, 7.55, 46.05], [2.92, 0.66, 45.79], [0.94, 0.23, 45.98], [2.91, 12.07, 45.54], [0.88, 11.68, 45.52], [2.92, 4.67, 45.12], [0.97, 9.8, 44.45], [0.98, 7.98, 44.29], [2.92, 1.27, 44.12], [2.94, 7.72, 43.88], [1.0, 2.89, 43.79], [0.95, 6.01, 43.66], [3.02, 5.69, 43.5], [0.95, 12.11, 43.45], [2.94, 4.06, 42.64], [0.97, 10.54, 42.55], [2.94, 10.19, 42.38], [2.94, 0.03, 42.18], [0.97, 8.49, 42.16], [0.97, 1.56, 41.89], [2.94, 8.3, 41.73], [2.94, 6.36, 41.57], [0.97, 11.49, 40.87], [2.94, 4.53, 40.7], [0.97, 4.2, 40.67], [2.94, 2.61, 40.2], [0.98, 2.28, 40.17], [2.94, 8.71, 40.0], [0.97, 0.45, 39.3], [0.97, 11.91, 39.15], [2.94, 5.24, 38.98], [2.94, 11.72, 38.7], [0.97, 6.77, 38.69], [0.97, 10.02, 38.49], [2.94, 9.67, 38.32], [0.97, 2.75, 38.23], [2.94, 8.07, 37.46], [0.97, 1.15, 37.37], [2.94, 0.81, 37.2], [2.94, 4.04, 37.0], [0.97, 12.5, 36.98], [0.97, 5.57, 36.71], [2.94, 12.31, 36.55], [2.94, 10.37, 36.39], [0.97, 2.11, 35.69], [2.94, 8.54, 35.52], [0.97, 8.21, 35.49], [2.94, 6.62, 35.02], [0.98, 6.29, 34.99], [2.94, 12.73, 34.82], [0.97, 4.46, 34.12], [0.97, 2.52, 33.97], [2.94, 9.25, 33.8], [2.94, 2.33, 33.52], [0.97, 10.78, 33.51], [0.97, 0.63, 33.31], [2.94, 0.28, 33.14], [0.98, 6.76, 33.05], [2.94, 12.07, 32.24], [1.04, 5.12, 32.22], [2.92, 4.79, 32.06], [2.96, 7.91, 31.93], [0.97, 3.1, 31.78], [0.97, 9.52, 31.53], [2.94, 2.87, 31.39], [2.93, 1.02, 31.25], [0.96, 6.07, 30.55], [2.9, 12.33, 30.29], [0.98, 12.09, 30.17], [2.94, 10.5, 29.74], [0.97, 10.04, 29.83], [2.93, 3.29, 29.61], [0.97, 8.45, 28.96], [0.96, 6.57, 28.87], [2.94, 0.03, 28.82], [2.94, 6.34, 28.43], [0.97, 1.38, 28.83], [0.97, 4.76, 28.07], [2.93, 4.38, 28.08], [2.93, 3.29, 26.7]], "relaxed_positions_A": [[2.94, 6.17, 7.28], [0.98, 7.31, 7.67], [2.94, 3.99, 7.58], [2.94, 8.26, 9.36], [0.98, 4.75, 9.1], [0.98, 0.52, 10.42], [0.98, 9.41, 10.72], [2.94, 6.09, 10.81], [2.95, 12.85, 10.8], [0.98, 2.71, 10.87], [0.98, 7.27, 11.61], [0.98, 11.58, 12.34], [2.95, 1.8, 12.43], [2.95, 6.09, 13.15], [2.95, 10.66, 13.87], [0.98, 0.51, 13.93], [0.98, 7.21, 13.95], [2.95, 3.96, 14.01], [2.95, 12.78, 14.73], [2.95, 8.49, 15.47], [0.98, 4.91, 15.53], [0.98, 0.62, 16.26], [0.98, 9.43, 16.99], [2.95, 6.18, 17.04], [2.95, 12.88, 17.07], [0.98, 2.73, 17.12], [0.98, 7.32, 17.85], [0.98, 11.6, 18.58], [2.95, 1.79, 18.64], [2.95, 6.08, 19.38], [2.95, 10.66, 20.1], [0.98, 0.51, 20.16], [0.98, 7.21, 20.18], [2.95, 3.96, 20.23], [2.95, 12.79, 21.01], [2.95, 8.48, 21.66], [0.98, 4.89, 21.75], [0.98, 0.55, 22.54], [0.98, 9.38, 23.19], [2.95, 6.15, 23.34], [2.94, 12.9, 23.35], [0.98, 2.74, 23.35], [0.98, 7.2, 23.67], [0.98, 11.43, 24.88], [2.94, 1.91, 24.91], [2.94, 10.54, 26.41], [0.98, 0.46, 26.25], [2.94, 12.69, 26.89], [1.03, 7.68, 48.7], [0.91, 6.41, 47.53], [2.94, 5.99, 47.57], [2.44, 9.18, 47.54], [0.97, 4.39, 47.22], [0.9, 10.71, 46.98], [2.9, 4.15, 46.79], [2.91, 2.28, 46.7], [1.05, 7.56, 46.04], [2.92, 0.67, 45.78], [0.94, 0.24, 45.97], [2.9, 12.08, 45.52], [0.88, 11.7, 45.51], [2.91, 4.69, 45.11], [0.97, 9.82, 44.43], [0.98, 7.99, 44.28], [2.92, 1.29, 44.1], [2.94, 7.73, 43.87], [1.0, 2.9, 43.78], [0.95, 6.03, 43.64], [3.02, 5.7, 43.49], [0.95, 12.12, 43.44], [2.94, 4.08, 42.63], [0.97, 10.56, 42.54], [2.94, 10.21, 42.36], [2.94, 0.05, 42.17], [0.97, 8.51, 42.15], [0.97, 1.58, 41.87], [2.94, 8.31, 41.71], [2.94, 6.37, 41.56], [0.97, 11.51, 40.85], [2.94, 4.55, 40.68], [0.97, 4.22, 40.65], [2.94, 2.63, 40.19], [0.98, 2.29, 40.16], [2.93, 8.73, 39.99], [0.97, 0.47, 39.28], [0.97, 11.92, 39.13], [2.94, 5.26, 38.97], [2.94, 11.73, 38.69], [0.97, 6.79, 38.67], [0.97, 10.03, 38.48], [2.94, 9.68, 38.31], [0.97, 2.76, 38.22], [2.94, 8.09, 37.45], [0.97, 1.17, 37.36], [2.94, 0.82, 37.18], [2.94, 4.06, 36.99], [0.97, 12.52, 36.97], [0.97, 5.59, 36.69], [2.94, 12.32, 36.53], [2.94, 10.38, 36.38], [0.97, 2.12, 35.67], [2.94, 8.56, 35.5], [0.97, 8.23, 35.48], [2.94, 6.64, 35.01], [0.98, 6.31, 34.98], [2.93, 12.74, 34.81], [0.97, 4.48, 34.1], [0.97, 2.53, 33.95], [2.94, 9.27, 33.79], [2.94, 2.34, 33.51], [0.97, 10.8, 33.49], [0.97, 0.64, 33.3], [2.94, 0.29, 33.13], [0.98, 6.77, 33.04], [2.94, 12.08, 32.25], [1.03, 5.13, 32.19], [2.92, 4.8, 32.04], [2.96, 7.94, 31.87], [0.97, 3.11, 31.79], [0.97, 9.53, 31.53], [2.94, 2.88, 31.37], [2.94, 1.02, 31.25], [0.96, 6.06, 30.53], [2.94, 12.37, 30.28], [0.97, 12.1, 30.17], [2.94, 10.5, 29.77], [0.98, 10.07, 29.82], [2.94, 3.32, 29.61], [0.97, 8.44, 29.01], [0.96, 6.57, 28.84], [2.94, 0.03, 28.8], [2.93, 6.34, 28.42], [0.98, 1.4, 28.75], [0.97, 4.77, 28.03], [2.93, 4.37, 28.04], [2.94, 3.19, 26.75]], "largest_force_eV_per_A": 0.033}, "notes_on_the_results": {"warnings": ["YCuS₂'s bare levels, and so the dipole, are those of its partly filled plane, and may be far from a real surface's. So may the line-up, where the crystals hardly bond.", "PbTi₃O₇'s bare levels, and so the dipole, are those of its partly filled plane, and may be far from a real surface's. So may the line-up, where the crystals hardly bond."]}, "run_times": ["structure search with the learned potential PET-MAD and D3 (136 atoms): 296 s on 16 vCPUs (AMD EPYC).", "r²SCAN+rVV10 potentials and edges of a bulk crystal in our DFT code, 2 runs (16 to 22 atoms): 5 to 18 s each on 16 vCPUs (AMD EPYC).", "HSE06 band edges of a bulk crystal in our DFT code (16 atoms): 10 s on 16 vCPUs (AMD EPYC).", "HSE06 band edges of a bulk crystal in our DFT code (22 atoms): 10 s on 60 vCPUs (AMD EPYC).", "r²SCAN+rVV10 relaxation of a slab in our DFT code, 3 runs (48 to 136 atoms): 31 to 714 s each on 16 vCPUs (AMD EPYC).", "r²SCAN+rVV10 single point of a slab in our DFT code, 3 runs (48 to 136 atoms): 26 to 354 s each on 16 vCPUs (AMD EPYC, Intel Xeon)."]}